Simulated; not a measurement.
{"formula": "Ag2ZnGeTe4", "space_group": "I-42m", "property": "plasma frequency and Fermi velocity", "method": {"name": "r²SCAN+rVV10", "program": "The DFT code and BoltzTraP2 26.3.1", "known_error": "In our tests on 28 metals, its plasma frequencies missed the measured ones by 13% in the median and were mostly too high, most of all in the magnets Fe and FeSn, at 1.7 and 2.6 times the measured."}, "notes": ["BoltzTraP2 interpolated the bands from 264 irreducible k-points. The sums over the Fermi surface are at 300 K, without spin–orbit coupling. The plasma frequency is Drude's, unscreened. All electrons are taken to have one mean free path λ, which isn't calculated. Correlations that make electrons heavier are left out.", "The remaining notes are on the crystal's structure and ground state.", "r²SCAN+rVV10 puts Cu's and Ag's filled d levels too high, so such a compound's gap is typically 0.6 to 1.1 eV too narrow, and can close."], "caution": "Some of these results are doubtful; see the notes after them.", "values": {"plasma_frequency_eV": 0.36, "rms_fermi_velocity_1e5_m_per_s": 2.46, "resistivity_times_mean_free_path_1e-16_ohm_m2": null, "lowest_plasma_frequency_eV": 0.35, "highest_plasma_frequency_eV": 0.37, "resistivity_times_mean_free_path_along_best_axis_1e-16_ohm_m2": 971, "resistivity_times_mean_free_path_along_worst_axis_1e-16_ohm_m2": null}, "structure": {"cell": {"a": 6.111, "c": 12.88}, "sites": [["Ag", "4d", 0, 0.5, 0.25], ["Zn", "2a", 0, 0, 0], ["Ge", "2b", 0, 0, 0.5], ["Te", "8i", 0.2467, 0.2467, 0.3809]], "relaxed_in": "r²SCAN+rVV10", "starting_structure": "a guess, made by putting other elements into a known structure and scaling its cell"}, "ground_state": {"method": "r²SCAN+rVV10", "program": "dft", "energy_above_hull_meV_per_atom": 30, "magnetic_order": "none"}, "notes_on_the_results": {"notes": ["The plasma frequency is 0.37 eV in the ab plane and 0.35 along c, with a root mean square of 0.36. On their own k-mesh, these sums have 0.025 states per eV and atom at the Fermi level.", "The resistivity times λ is 1000 × 10⁻¹⁶ Ω m² in the ab plane and 971 along c, with a harmonic mean of 1000. A product of over 999 isn't given as a value, since it is only rough, and the k-mesh's noise can make it far too low.", "In this method it has few carriers, whose number rests on a slight overlap of the bands, so these figures are only rough.", "The remaining notes are on the crystal's structure and ground state.", "Another structure of this formula, one built by analogy with a form of Ag₂ZnGeS₄, in space group I-4, lies 30 meV per atom below the crystal."]}, "run_times": {"this_property": ["r²SCAN+rVV10 single point with band energies (8 atoms, 200 k-points, bands at 46 k-points): 28 s on 4 vCPUs (AMD EPYC).", "r²SCAN+rVV10 single point with band energies, 4 runs (8 atoms, 200 k-points): from 15 s (bands at 89 k-points) to 28 s (bands at 320 k-points) on 16 vCPUs (AMD EPYC), summing to 95 s.", "BoltzTraP2, band interpolation and Boltzmann transport, 3 runs (8 atoms, 4 bands): from 2 s (46 irreducible k-points) to 3 s (264 irreducible k-points) on 4 vCPUs (Intel Xeon), summing to 7 s.", "Together these used 28 vCPU-minutes."]}}